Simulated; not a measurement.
{"material": "amorphous Si₈₄Ta₁₆ oxide", "family": "silicate, aluminate and oxynitride glasses", "design": {"Al": 0, "Mg": 0, "Sr": 0, "La": 0, "Y": 0, "Sc": 0, "Ta": 16, "Ti": 0, "nitrogen": 0}, "nominal_atomic_percent": {"Si": 27.27, "Ta": 5.2, "O": 67.53}, "method": "One small cell of this glass, which a learned potential quenched from the melt. r²SCAN in the DFT code relaxed the atoms without spin, in a cell whose volume the potential had set, and HSE06 was run on the result. A gap lies between a cell's highest filled and lowest empty levels at Γ, so tail and defect states count. The formation energy is from the elements' crystals and O₂ and N₂ molecules, with no correction. The quench is many orders of magnitude faster than any real melt's, and the glass has no hydrogen or pores, so a deposited film may be denser or lighter. This composition may crystallise or unmix when it is really melted.", "check_against_measurements": "None of these values has been checked against measurements.", "atoms_in_the_cell": {"O": 54, "Si": 22, "Ta": 4}, "shows_crystalline_order": false, "formation_energy_ev_per_atom": -2.906, "r2scan_gap_ev": 4.563, "hse06_gap_ev": 5.761, "relaxation": {"converged": true, "steps": 8, "energy_change_ev": -0.18, "largest_force_left_ev_per_angstrom": 0.026}, "structure_from_the_learned_potential": {"cubic_cell_side_angstrom": 10.783, "positions_angstrom": {"O": [[4.248, 7.818, 6.21], [10.067, 6.248, 4.773], [5.824, 7.384, 3.941], [2.38, 6.786, 0.647], [9.622, 3.025, 4.287], [9.744, 0.873, 3.422], [6.791, 7.882, 1.467], [10.759, 8.723, 4.364], [5.917, 9.818, 3.073], [9.065, 7.783, 2.799], [3.509, 5.065, 9.669], [4.385, 3.864, 4.228], [0.248, 9.812, 0.273], [3.938, 3.768, 6.877], [6.3, 5.921, 6.44], [8.551, 4.653, 6.148], [1.541, 7.55, 6.79], [9.854, 1.022, 8.04], [5.764, 10.017, 5.858], [2.055, 0.971, 1.188], [8.22, 2.921, 2.104], [6.663, 8.406, 7.543], [2.771, 9.567, 7.658], [9.59, 3.574, 8.683], [1.474, 2.003, 3.53], [3.679, 7.704, 9.305], [1.714, 9.57, 2.363], [10.072, 6.406, 7.401], [4.604, 1.564, 5.573], [5.001, 10.021, 8.703], [3.867, 5.598, 2.413], [1.989, 7.233, 3.255], [0.272, 4.201, 6.399], [8.139, 5.651, 1.76], [3.408, 3.071, 1.971], [7.677, 4.123, 10.659], [6.351, 3.406, 5.821], [1.359, 6.334, 9.083], [5.927, 4.08, 1.978], [0.356, 1.604, 5.857], [8.113, 8.02, 5.243], [7.11, 1.435, 3.947], [2.799, 9.858, 10.424], [1.656, 2.681, 8.451], [7.331, 0.19, 7.716], [3.969, 0.864, 3.167], [4.465, 2.251, 9.411], [10.671, 8.461, 8.857], [9.169, 7.78, 0.221], [4.199, 8.134, 1.993], [7.91, 1.814, 9.609], [2.435, 9.243, 4.951], [8.785, 10.074, 9.755], [7.051, 4.06, 8.233]], "Si": [[9.458, 7.717, 4.355], [6.13, 9.936, 7.526], [0.52, 7.231, 8.02], [9.969, 5.387, 6.137], [7.073, 4.522, 6.703], [0.037, 1.843, 4.284], [3.562, 9.331, 9.075], [7.47, 4.206, 1.458], [5.696, 8.282, 2.594], [8.566, 2.063, 3.425], [8.08, 3.394, 9.3], [1.473, 8.716, 3.733], [2.755, 6.495, 9.884], [2.709, 1.694, 2.488], [1.715, 10.203, 0.845], [9.913, 8.997, 10.193], [4.776, 3.17, 5.62], [8.494, 0.548, 8.792], [2.787, 8.53, 6.382], [4.437, 4.132, 2.63], [8.297, 7.252, 1.508], [3.091, 6.947, 2.097]], "Ta": [[6.194, 7.663, 5.819], [0.046, 2.617, 7.503], [5.512, 0.454, 4.267], [3.431, 3.428, 8.68]]}}, "structure_relaxed_by_dft": {"cubic_cell_side_angstrom": 10.783, "positions_angstrom": {"O": [[4.28, 7.839, 6.255], [10.126, 6.198, 4.799], [5.853, 7.421, 3.999], [2.392, 6.856, 0.607], [9.581, 3.03, 4.287], [9.715, 0.89, 3.39], [6.811, 7.944, 1.516], [0.003, 8.663, 4.37], [5.871, 9.832, 3.144], [9.069, 7.714, 2.842], [3.597, 5.081, 9.715], [4.334, 3.86, 4.141], [0.216, 9.816, 0.309], [3.898, 3.9, 6.797], [6.325, 5.952, 6.631], [8.555, 4.691, 6.216], [1.567, 7.547, 6.798], [9.861, 0.977, 8.061], [5.729, 10.112, 5.879], [2.029, 0.952, 1.197], [8.219, 2.933, 2.081], [6.674, 8.513, 7.531], [2.765, 9.594, 7.647], [9.579, 3.513, 8.649], [1.425, 2.022, 3.507], [3.695, 7.73, 9.266], [1.728, 9.535, 2.363], [10.105, 6.401, 7.426], [4.633, 1.656, 5.595], [4.977, 10.078, 8.718], [3.885, 5.587, 2.299], [2.019, 7.194, 3.239], [0.273, 4.169, 6.449], [8.048, 5.65, 1.751], [3.347, 3.065, 1.898], [7.681, 4.129, 10.613], [6.324, 3.557, 5.715], [1.442, 6.257, 9.037], [5.893, 4.018, 1.908], [0.322, 1.58, 5.833], [8.159, 7.911, 5.31], [7.092, 1.47, 3.947], [2.766, 9.842, 10.419], [1.661, 2.635, 8.446], [7.3, 0.274, 7.759], [3.932, 0.913, 3.196], [4.451, 2.352, 9.202], [10.749, 8.401, 8.933], [9.172, 7.758, 0.261], [4.227, 8.122, 2.01], [7.978, 1.757, 9.709], [2.464, 9.203, 4.941], [8.775, 9.984, 9.715], [7.021, 3.862, 8.199]], "Si": [[9.487, 7.648, 4.388], [6.101, 10.02, 7.536], [0.572, 7.197, 8.039], [10.001, 5.37, 6.177], [7.079, 4.519, 6.737], [10.782, 1.856, 4.272], [3.546, 9.353, 9.067], [7.435, 4.191, 1.414], [5.704, 8.293, 2.645], [8.544, 2.077, 3.403], [8.086, 3.318, 9.299], [1.498, 8.668, 3.729], [2.815, 6.502, 9.866], [2.673, 1.705, 2.484], [1.698, 10.183, 0.853], [9.925, 8.958, 10.218], [4.75, 3.257, 5.568], [8.506, 0.512, 8.819], [2.812, 8.53, 6.395], [4.403, 4.111, 2.545], [8.282, 7.246, 1.539], [3.105, 6.949, 2.059]], "Ta": [[6.235, 7.643, 5.889], [0.052, 2.555, 7.501], [5.484, 0.505, 4.291], [3.377, 3.535, 8.589]]}}, "run_times": ["a learned potential's quench at 7 K/ps in LAMMPS, 4 melts to a run, 4 runs (397 to 401 atoms): 3,185 to 3,726 s each on 4 vCPUs (AMD EPYC).", "a learned potential's quench of 6 small cells in LAMMPS (80 atoms): 226 s on 4 vCPUs (AMD EPYC).", "r²SCAN relaxation, 6 runs (80 atoms): 30 to 103 s each on 16 vCPUs (Intel Xeon).", "r²SCAN single point, 6 runs (80 atoms): 4 to 10 s each on 16 vCPUs (AMD EPYC, Intel Xeon).", "HSE06 single point, 6 runs (80 atoms): 16 to 52 s each on 16 vCPUs (AMD EPYC, Intel Xeon)."]}